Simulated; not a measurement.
{"formula": "InSe2O5F", "space_group": "C222_1", "property": "lattice thermal conductivity", "of": {"temperature_K": 300}, "method": {"name": "the phonons' Boltzmann equation with three-phonon, four-phonon and isotope scattering, and wave-like tunnelling between branches, on forces from r²SCAN", "program": "The DFT code, phono3py 4.13 and FourPhonon 1.3, with our own scripts for the force constants", "known_error": "In our test of r²SCAN near 300 K on 44 crystals that are bonded in three dimensions, it lay typically 13% above single crystals' measured values and 50% above polycrystals', and one in ten was off by a factor of 2."}, "notes": ["The crystal is taken as perfectly ordered, and any mixing of its elements on one kind of site, as in a solid solution, would usually lower the conductivity, and greatly if their masses differ widely.", "The conductivity is a mean over directions, for the perfect lattice as it is at 0 K, whether or not that survives to this temperature.", "The force constants were fitted to the forces in 70 randomly displaced supercells, with Born charges found by perturbation theory with r²SCAN.", "The strongest bonds set the cubic forces' share, which says little of a loosely held atom.", "The carriers' medians are weighted by the heat that each mode carries, and that of the free path needn't be the product of the other two. These medians follow whichever modes still carry the heat, so more scattering can raise them.", "Branches are counted from the lowest at each wavevector.", "The phonons' mesh has 126 wavevectors, and a listed mode's share of the heat is that of all its equivalent wavevectors together. The modes nearest Γ also stand for the longer waves that the mesh misses, so their shares, and those of the lowest frequencies, depend on the mesh. The four-phonon rates are sampled at random, so the lifetime and share of a mode that is scattered mostly that way can be far off.", "Tunnelling between branches is in the conductivity, and is left out of the shares of the heat and of the medians.", "An element's sites are numbered in the order in which the structure lists them.", "Wavevectors q are in the reciprocal axes of the conventional cell.", "The remaining notes are on the crystal's structure and ground state.", "The gap in r²SCAN is typically 20 to 30% too narrow, by our tests."], "values": {"conductivity_W_per_m_K": 1.5, "conductivity_by_axis_W_per_m_K": {"a": 1.6, "b": 1.3, "c": 1.5}, "isotopically_pure_conductivity_W_per_m_K": 1.5, "conductivity_in_100_nm_grains_W_per_m_K": 1.2, "conductivity_by_axis_within_one_100_nm_grain_W_per_m_K": {"a": 1.4, "b": 1.1, "c": 1.2}, "frequency_below_which_heat_is_carried_in_100_nm_grains_cm-1": {"50%": 41, "90%": 114}, "percent_of_heat_by_the_lowest_three_branches_in_100_nm_grains": 62, "lattice_thermal_diffusivity_mm2_per_s": 0.68, "isochoric_heat_capacity_MJ_per_m3_K": 2.18, "heat_carriers": {"median_free_path_nm": 22, "median_speed_km_per_s": 2.0, "median_lifetime_ps": 10, "percent_of_heat_capacity_that_carries_half_the_heat": 0.6}, "frequency_below_which_heat_is_carried_cm-1": {"50%": 37, "90%": 76}, "percent_of_heat_by_frequency_cm-1": {"0 to 25": 26, "25 to 50": 53, "50 to 75": 11, "75 to 100": 2, "100 to 125": 1, "125 to 150": 1, "150 to 175": 1, "175 to 200": 0, "200 to 225": 0, "225 to 250": 1, "over 250": 4}, "percent_of_heat_by_branch": {"1": 24, "2": 28, "3": 15, "4": 5, "5": 14, "6": 1, "7 to 108": 13}, "modes_that_carry_the_most_heat": [{"branch": 3, "at": "q = (1/7, 0, 0)", "equivalent_wavevectors": 2, "frequency_cm-1": 22, "speed_km_per_s": 3.2, "lifetime_ps": 28, "percent_of_heat": 4.2}, {"branch": 5, "at": "q = (1/7, 0, 1/3)", "equivalent_wavevectors": 4, "frequency_cm-1": 41, "speed_km_per_s": 3.1, "lifetime_ps": 11, "percent_of_heat": 3.7}, {"branch": 2, "at": "q = (1/7, 0, 1/3)", "equivalent_wavevectors": 4, "frequency_cm-1": 25, "speed_km_per_s": 2.2, "lifetime_ps": 21, "percent_of_heat": 3.6}, {"branch": 2, "at": "q = (1/7, 1/3, 0)", "equivalent_wavevectors": 4, "frequency_cm-1": 25, "speed_km_per_s": 2.2, "lifetime_ps": 20, "percent_of_heat": 3.5}, {"branch": 1, "at": "q = (1/7, 1/3, 1/3)", "equivalent_wavevectors": 8, "frequency_cm-1": 30, "speed_km_per_s": 2.0, "lifetime_ps": 13, "percent_of_heat": 3.4}, {"branch": 3, "at": "q = (0, 1/3, 0)", "equivalent_wavevectors": 2, "frequency_cm-1": 32, "speed_km_per_s": 3.1, "lifetime_ps": 15, "percent_of_heat": 3.2}, {"branch": 5, "at": "q = (1/7, 1/3, 1/3)", "equivalent_wavevectors": 8, "frequency_cm-1": 50, "speed_km_per_s": 2.5, "lifetime_ps": 7.1, "percent_of_heat": 2.9}, {"branch": 1, "at": "q = (0, 0, 1/3)", "equivalent_wavevectors": 2, "frequency_cm-1": 17, "speed_km_per_s": 1.9, "lifetime_ps": 31, "percent_of_heat": 2.6}], "heat_capacity_weighted_anharmonic_linewidth_percent_of_frequency": 4.0, "cubic_forces_at_classical_thermal_displacements_percent_of_harmonic": 16, "four_phonon_percent_of_heat_carrying_phonons_scattering": 15, "tunnelling_percent_of_conductivity": 23}, "structure": {"cell": {"a": 7.195, "b": 11.525, "c": 12.822}, "sites": [["In", "8c", 0.1434, 0.1046, 0.3779], ["Se", "8c", 0.0697, 0.2541, 0.6042], ["Se", "8c", 0.2047, 0.4665, 0.3496], ["O", "8c", 0.0169, 0.228, 0.4786], ["O", "8c", 0.0684, 0.0248, 0.8781], ["O", "8c", 0.1285, 0.4044, 0.5795], ["O", "8c", 0.1412, 0.2719, 0.8428], ["O", "8c", 0.1942, 0.4973, 0.2227], ["F", "4a", 0.7481, 0, 0], ["F", "4b", 0, 0.1816, 0.25]], "relaxed_in": "r²SCAN", "starting_structure": "a guess, made by putting other elements into another crystal's structure, and relaxing or resizing it with learned potentials"}, "ground_state": {"method": "r²SCAN", "program": "dft", "energy_above_hull_meV_per_atom": 0, "magnetic_order": "none"}, "notes_on_the_results": {"notes": ["The conductivity would be 16% higher without four-phonon scattering, and 1% higher in the relaxation-time approximation.", "Our own correction for the longest sound waves, which phono3py's mesh samples poorly, gives 15% of the conductivity.", "The grains' walls are taken to scatter every phonon. The conductivity in grains includes 0.35 W/(m K) of tunnelling, which was calculated again with the walls' scattering added to the modes' widths. The values by axis within one grain include tunnelling.", "Tunnelling isn't calculated again for the mean values without four-phonon scattering and with one isotope of each element, but is held at 0.35 W/(m K).", "By the fitted force constants, the lowest optical mode at Γ is 36 cm⁻¹, with 38% of its kinetic energy on In, 32% on Se (16% on Se1 and 16% on Se2) and 22% on O; and the lowest mode of the waves that double the cell, at q = (0, 0, 1/2), is 24 cm⁻¹, moving the atoms mostly along b, with 41% of its kinetic energy on Se (20% on Se1 and 20% on Se2), 32% on In and 22% on O. Under 40 cm⁻¹ the fit can be off by tens of cm⁻¹, and can hide a weak instability. A mode can be low because its atoms are heavy, so these shares needn't show which atom is held most loosely.", "A separate calculation of its harmonic spectrum, by frozen waves, found no imaginary mode at its own wavevectors."]}, "run_times": {"this_property": ["Drawing of randomly displaced supercells: 4 s on 4 vCPUs (AMD EPYC).", "r²SCAN single point, 74 runs: from 7 s (108 atoms, 2 k-points) to 64 s (180 atoms, 2 k-points) on 16 vCPUs, summing to 20 min.", "r²SCAN DFPT permittivity and Born charges with their ground state (36 atoms, 16 k-points, further k-points of its own for the field's response): 16 s on 16 vCPUs (AMD EPYC).", "phono3py and FourPhonon, phonon Boltzmann transport with three-phonon scattering and randomly sampled four-phonon processes, after a fit of force constants to given forces (36 atoms, 126 three-phonon q-points): 14 min on 16 vCPUs (Intel Xeon).", "Together these used 9.1 vCPU-hours."]}}